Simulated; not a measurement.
{"title": "Diffusion of Ge through Mo₂C, as an interstitial", "series": ["Ge in conducting carbides, between the sites", "Guests in Mo₂C, between the sites"], "method": "Plane-wave PAW DFT in our DFT code, in a neutral periodic cell of the ideal crystal, of fixed size, at 0 K, with no zero-point energy or spin–orbit coupling. The learned potential PET-OMat-S 1.0 proposed starting structures, and gives none of the values. r²SCAN relaxed them with quicker settings: a 2×2×2 k-mesh, a smearing of 0.2 eV, coarser grids, larger cores for a host's late metals, and plane waves that fade out around 390 eV. r²SCAN's energies are single points at those structures, on a 6×6×5 mesh (interpolated from a coarser one) with that cutoff at 450 eV and a search for lower electronic and magnetic states, and are extrapolated from a smearing of 0.1 eV to none. PBEsol, RPBE and optB86b-vdW gave single points on the coarse mesh, with spin only where r²SCAN has moments and with those structures stretched to each one's own lattice, and take r²SCAN's correction for the mesh.", "search": "The potential found 9 forms and tried 45 paths between them. r²SCAN then made 13 relaxations, screened the saddles that could matter by single points, and made 8 climbing-image elastic bands, from bent starts. No saddle's vibrations were calculated. The search lets the guest push out a host atom that stays near, but adds no other defect to the ideal crystal. This is diffusion through the perfect lattice, while in a real film grain boundaries are often much faster.", "definitions": "The migration barrier is the highest saddle of the lowest path found on which the guest can travel without end, over the defect's lowest form. The highest saddle over the guest's own element is the solution energy plus the barrier. The guest comes from diamond-cubic Ge. The host's formation energy takes its carbon from diamond. A relaxation volume is by how much the defect would swell the crystal at a fixed shape (which the bulk modulus also assumes), and directions are on the conventional cell's three axes.", "known_errors": "Interstitials' barriers in compounds haven't been checked against measurements. In tests, a final mesh 1.6 times as dense moved 9 barriers by 0.01 eV on average (0.4% of their size, and 0.03 eV at most), and 21 vacancies' formation energies by 0.03 eV on average (1.4% of their size, and 0.13 eV at most). Cells of twice the size moved 14 barriers by 0.09 eV on average (3.0% of their size, and 0.39 eV at most), and 12 vacancies' formation energies by 0.07 eV on average (2.3% of their size, and 0.29 eV at most). VASP in our DFT code's place moved 7 barriers by 0.01 eV on average (0.3% of their size, and 0.02 eV at most), and 4 vacancies' formation energies by 0.01 eV on average (0.3% of their size, and 0.02 eV at most). The search can miss a lower path or form. Of 53 routes that a test searched again, twice as hard and with other potentials, 4 ended with a saddle or a resting form over 0.1 eV lower, and 2 with one that much higher, by up to 23% of the barrier. ", "host": {"name": "Mo₂C", "structure": "anti-α-PbO₂ type", "space_group": "Pbcn (60)", "r²SCAN lattice constants, Å": [4.725, 6.052, 5.209], "r²SCAN bulk modulus, GPa": 308, "supercell": "144 sites, at least 12.05 Å from their images", "formation energy, eV per atom": {"r²SCAN": -0.17, "PBEsol": -0.2, "RPBE": -0.18, "optB86b-vdW": -0.19}, "r²SCAN mean Bader charges, e": {"Mo": 0.8, "C": -1.61}, "r²SCAN chemical potentials, in eV from the pure elements'": {"Mo-rich": {"Mo": 0.0, "C": -0.51}, "C-rich": {"Mo": -0.25, "C": 0.0}}}, "values": {"migration barrier, eV": {"r²SCAN": 1.13, "PBEsol": 1.11, "RPBE": 1.04, "optB86b-vdW": 1.04}, "solution energy, eV": {"r²SCAN": 4.9, "PBEsol": 4.74, "RPBE": 4.88, "optB86b-vdW": 4.71}, "highest saddle over the guest's own element, eV": {"r²SCAN": 6.02, "PBEsol": 5.85, "RPBE": 5.92, "optB86b-vdW": 5.75}, "directions": "That barrier is for travel along [0 0 1] or any equivalent.", "migration barrier in all three dimensions, eV": {"r²SCAN": 2.13, "PBEsol": 2.12, "RPBE": 2.05, "optB86b-vdW": 2.07}, "agreement": "r²SCAN, PBEsol, RPBE and optB86b-vdW put the migration barrier from 1.04 to 1.13 eV, a spread of 8% of r²SCAN's value."}, "rates": {"about": "Each is log₁₀ of a rate in s⁻¹, as ν exp(−E/kT) with that functional's energy. ν is 2.9 THz, the frequency in a sine-shaped well of the limiting hop's r²SCAN height, length and mass. That leaves out the entropy and the number of equivalent hops, which can add two or more decades, and an error of 0.1 eV is 0.75 decades at 400 °C.", "one interstitial's passages over the highest saddle": {"100 °C": {"r²SCAN": -2.7, "PBEsol": -2.6, "RPBE": -1.5, "optB86b-vdW": -1.7}, "400 °C": {"r²SCAN": 4.0, "PBEsol": 4.1, "RPBE": 4.7, "optB86b-vdW": 4.6}, "800 °C": {"r²SCAN": 7.2, "PBEsol": 7.2, "RPBE": 7.6, "optB86b-vdW": 7.6}}}, "the lowest form, in r²SCAN": {"form": "The guest lies off the sites, 2.07 Å from the nearest.", "guest's nearest atoms' distances, Å": {"Mo": [2.36, 2.37, 2.37, 2.38, 2.41, 2.42], "C": [2.37, 2.43, 3.01, 3.05, 3.06]}, "guest's Bader charge, e": -0.25, "guest's Bader volume, Å³": 12.8, "guest's moment, μB": 0.0, "relaxation volume, Å³": 16.2, "atoms around the guest (x y z from it, Å)": "Mo -1.31 -0.07 -1.96; Mo 1.36 -0.07 1.93; Mo -1.31 1.77 0.89; C -2.37 0.03 -0.01; Mo 1.34 1.75 -0.90; Mo -1.34 -1.73 1.02; Mo 1.38 -1.71 -1.01; C 2.43 0.03 -0.01; C 0.02 -3.01 -0.01; C -0.01 -1.53 2.64; C 0.05 -1.53 -2.65; C 0.03 3.15 -0.01"}, "the highest saddle, in r²SCAN": {"on a hop in which": "the guest moves 3.03 Å", "guest's nearest atoms' distances, Å": {"Mo": [2.25, 2.25, 2.62, 2.62, 2.62, 2.63], "C": [2.77, 2.77, 2.83, 2.83, 2.84, 2.84]}, "guest's Bader charge, e": -0.19, "guest's Bader volume, Å³": 13.6, "guest's moment, μB": 0.0, "relaxation volume, Å³": 17.0, "atoms around the guest (x y z from it, Å)": "Mo -1.69 -1.31 0.72; Mo 1.68 1.31 -0.72; Mo 1.16 -0.77 2.21; Mo -1.17 0.77 -2.22; Mo 1.21 -2.29 -0.38; Mo -1.22 2.29 0.38; C 0.03 -2.39 1.39; C -0.04 2.39 -1.40; C 2.40 0.76 1.30; C 2.41 -0.71 -1.32; C -2.41 -0.76 -1.30; C -2.42 0.71 1.32; Mo 1.21 -0.74 -3.00; Mo -1.22 0.74 3.00; Mo 1.22 2.28 2.17; Mo -1.24 -2.28 -2.18"}, "path": {"about": "Energies here are r²SCAN's with the quicker settings, over form A, which is the lowest with the final ones. These hops can be repeated without end, and each round advances the guest by 2.6 Å along [0 0 1] on average.", "forms": {"A": {"energy, eV": 0.0, "form": "The guest lies off the sites, 2.07 Å from the nearest."}}, "hops": [{"from": "A", "to": "A", "in which": "the guest moves 3.03 Å", "top, eV": 1.14}]}, "run_times": ["r²SCAN relaxation of the perfect supercell, in our DFT code (144 atoms): 133 s on 16 vCPUs (AMD EPYC).", "r²SCAN single points at the full cutoff, on the fine mesh with a search for lower electronic states, and on the coarse mesh, in our DFT code (144 atoms): 696 s on 32 vCPUs (AMD EPYC).", "single points in PBEsol, RPBE, optB86b-vdW, in our DFT code (144 atoms): 395 s on 8 vCPUs (AMD EPYC).", "relaxations of a reference crystal or molecule in each functional, in our DFT code, 8 runs (1 to 12 atoms): 5 to 66 s each on 8 vCPUs (AMD EPYC, Intel Xeon).", "a search for forms and paths with the learned potential PET-OMat-S 1.0, which only proposes structures (145 atoms): 1,057 s on 8 vCPUs (AMD EPYC).", "a stretch of the search for the lowest path, which is many r²SCAN relaxations and elastic bands, in our DFT code (145 atoms): 311 s on one H100.", "r²SCAN single points at the full cutoff, on the fine mesh with a search for lower electronic states, and on the coarse mesh, in our DFT code, 4 runs (145 atoms): 46 to 55 s each on one H100.", "single points in PBEsol, RPBE, optB86b-vdW, in our DFT code (145 atoms): 31 s on one H100."]}